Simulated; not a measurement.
{"series": "Adsorption of EtSH on H-ended Ge", "what_changes": "the face", "about": "These values are gathered from the members' own records, and the series may have further members that aren't given here. A pair of members is compared in the methods that have both. The methods disagree on it if two put it in opposite orders, each by more than any stated margin, and it's otherwise too close to tell if one is within that margin. Signs are counted likewise. A percentage is null where the mean size is within the margin. Agreement between methods doesn't show that they're right.", "quantities": [{"quantity": "adsorption energy, in eV", "methods_and_checks": ["Plane-wave PAW DFT, with one adsorbate in a periodic slab's cell. A learned potential proposed the poses, r²SCAN+rVV10 relaxed the best, and the other functionals took its lowest structure, which they relaxed again on metals and left as it was elsewhere, so another form may be lower in them. Each value is for the lowest structure found in which the adsorbate stays whole, counted from the clean slab and the free adsorbate, and is negative for binding. A member that reacted in every start, or in effect in its lowest structure, is missing. Reactions weren't searched for and no barrier was calculated, so a member with no remark on a lower product may be only metastable too. Members can also differ in their cell, as each one's coverage shows, and unlike surfaces in their slab's thickness and in how fully they're ended."], "members": [{"member": "Ge(100)-(2×1), with one H on each dimer atom", "note": "0.8 per nm²; no bond to the surface; its class is unchecked against measurements", "r²SCAN+rVV10": -0.31, "rev-vdW-DF2": -0.27, "RPBE-D3": -0.3, "HSE06-D3": -0.4, "ωB97M-V": -0.39}, {"member": "Ge(110), with one H on each top Ge atom", "note": "0.7 per nm²; no bond to the surface; its class is unchecked against measurements", "r²SCAN+rVV10": -0.29, "rev-vdW-DF2": -0.27, "RPBE-D3": -0.3, "HSE06-D3": -0.35, "ωB97M-V": -0.33}, {"member": "Ge(111), with one H on each top Ge atom", "note": "0.8 per nm²; no bond to the surface; its class is unchecked against measurements", "r²SCAN+rVV10": -0.26, "rev-vdW-DF2": -0.25, "RPBE-D3": -0.27, "HSE06-D3": -0.35, "ωB97M-V": -0.32}], "agreement": {"margin": 0.05, "all methods": {"on_each_member's_sign": {"agree": 3, "disagree": 0}, "on_each_pair's_order": {"agree": 0, "disagree": 0, "too_close_to_tell": 3}}, "rev-vdW-DF2 against r²SCAN+rVV10": {"on_each_member's_sign": {"agree": 3, "disagree": 0}, "on_each_pair's_order": {"agree": 0, "disagree": 0, "too_close_to_tell": 3}, "mean_difference": 0.0233, "mean_absolute_difference_as_percent_of_the_mean_size": 8.1, "mean_absolute_difference_in_changes_between_members_as_percent_of_their_mean_size": null}, "RPBE-D3 against r²SCAN+rVV10": {"on_each_member's_sign": {"agree": 3, "disagree": 0}, "on_each_pair's_order": {"agree": 0, "disagree": 0, "too_close_to_tell": 3}, "mean_difference": -0.00333, "mean_absolute_difference_as_percent_of_the_mean_size": 3.5, "mean_absolute_difference_in_changes_between_members_as_percent_of_their_mean_size": null}, "HSE06-D3 against r²SCAN+rVV10": {"on_each_member's_sign": {"agree": 3, "disagree": 0}, "on_each_pair's_order": {"agree": 0, "disagree": 0, "too_close_to_tell": 3}, "mean_difference": -0.08, "mean_absolute_difference_as_percent_of_the_mean_size": 27.9, "mean_absolute_difference_in_changes_between_members_as_percent_of_their_mean_size": null}, "ωB97M-V against r²SCAN+rVV10": {"on_each_member's_sign": {"agree": 3, "disagree": 0}, "on_each_pair's_order": {"agree": 0, "disagree": 0, "too_close_to_tell": 3}, "mean_difference": -0.06, "mean_absolute_difference_as_percent_of_the_mean_size": 20.9, "mean_absolute_difference_in_changes_between_members_as_percent_of_their_mean_size": null}}}]}